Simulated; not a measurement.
{"formula": "P2Se2O9", "space_group": "Cc", "property": "effective masses", "method": {"name": "r²SCAN without spin–orbit coupling or phonons, as the bare bands' conductivity masses, averaged over each edge's carriers at 300 K", "program": "The DFT code and BoltzTraP2 26.3.1"}, "notes": ["A carrier's mass is the harmonic mean over directions.", "The distance to the next band is the least at one k-point, among the states within 0.1 eV of the edge.", "Values are capped at 50 mₑ. A heavier mass is only rough, and the interpolation's noise can make it far too light.", "Coordinates of k are in the reciprocal axes of the conventional cell.", "The remaining notes are on the crystal's structure and ground state.", "The gap in r²SCAN is typically 20 to 30% too narrow, by our tests."], "caution": "Some of these results are doubtful; see the notes after them.", "structure": {"cell": {"a": 5.175, "b": 13.237, "c": 9.312, "beta": 103.19}, "sites": [["P", "4a", 0, 0.0973, 0], ["P", "4a", 0.066, 0.1876, 0.5842], ["Se", "4a", 0.0278, 0.4627, 0.0449], ["Se", "4a", 0.2495, 0.1985, 0.2936], ["O", "4a", 0.01, 0.204, 0.9454], ["O", "4a", 0.0151, 0.1863, 0.4085], ["O", "4a", 0.0384, 0.2922, 0.6418], ["O", "4a", 0.0669, 0.0952, 0.1736], ["O", "4a", 0.1979, 0.027, 0.947], ["O", "4a", 0.2181, 0.4466, 0.4419], ["O", "4a", 0.3513, 0.1473, 0.6399], ["O", "4a", 0.3644, 0.3861, 0.1244], ["O", "4a", 0.4888, 0.1071, 0.3776]], "relaxed_in": "r²SCAN", "starting_structure": "a guess, made by putting other elements into another crystal's structure, and relaxing or resizing it with learned potentials"}, "values": {"electron_mass_mₑ": 8.9, "electron_masses_by_direction_mₑ": {"at 3° from a": 3.9, "at 3° from the normal to the ab plane": 15, "along b": "over 50"}, "electron_density_of_states_mass_mₑ": 12, "effective_density_of_conduction_states_at_300_K_per_cm3": 1.1e+21, "conduction_bottom_at": "Γ", "distance_to_the_next_conduction_band_eV": 0.0, "hole_mass_mₑ": 2.0, "hole_masses_by_direction_mₑ": {"at 5° from the normal to the bc plane": 1.7, "at 5° from c": 2.0, "along b": 2.4}, "hole_density_of_states_mass_mₑ": 1.8, "effective_density_of_valence_states_at_300_K_per_cm3": 6.3e+19, "valence_top_at": "zone-boundary point k = (0, 1, 0)", "distance_to_the_next_valence_band_eV": 0.21}, "ground_state": {"method": "r²SCAN", "program": "dft", "energy_above_hull_meV_per_atom": 36, "magnetic_order": "none"}, "notes_on_the_results": {"notes": ["Electrons, whose edge lies at Γ: 3.92 mₑ at 3° from a, 14.7 at 3° from the normal to the ab plane and 72 along b, with a harmonic mean of 8.89. Their density-of-states mass, with all bands and valleys, is 12.3 mₑ. At the edge's own wavevector, the next band lies 0.10 eV higher. Among the states within 0.1 eV of the edge, that vertical distance falls to zero."], "on_the_method": {"known_error": "We have no test on bands as narrow as its electrons', whose masses depend strongly on the functional, and whose real carriers often hop as small polarons, while in our tests the holes' masses of nine semiconductors were 13% off HSE06's."}}, "run_times": {"this_property": ["r²SCAN single point with band energies, 5 runs (26 atoms, 45 k-points): from 24 s (bands at 64 k-points) to 76 s (bands at 290 k-points) on 16 vCPUs, summing to 3.8 min.", "BoltzTraP2, band interpolation and Boltzmann transport (26 atoms, 4 bands, 411 irreducible k-points): 4 s on 4 vCPUs (AMD EPYC).", "Together these used 61 vCPU-minutes."]}}